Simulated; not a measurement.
{"title": "Zn dissolved in Ta₅N₆", "series": ["Guests in Ta₅N₆, between the sites", "Guests in Ta₅N₆, on the N site", "Guests in Ta₅N₆, on the Ta site", "Zn in conducting nitrides, between the sites", "Zn in conducting nitrides, on a metal's site", "Zn in conducting nitrides, on a non-metal's site"], "method": "Plane-wave PAW DFT in our DFT code, in a neutral periodic cell of the ideal crystal, of fixed size, at 0 K, with no zero-point energy or spin–orbit coupling. The learned potentials PET-MAD-S 1.6 and PET-OMat-S 1.0 proposed starting structures, and give none of the values. r²SCAN relaxed them with quicker settings: a 2×2×1 k-mesh, a smearing of 0.2 eV, coarser grids, larger cores for a host's late metals, and plane waves that fade out around 390 eV. r²SCAN's energies are single points at those structures, on a 7×7×3 mesh (interpolated from a coarser one) with that cutoff at 510 eV and a search for lower electronic and magnetic states, and are extrapolated from a smearing of 0.1 eV to none. PBEsol, RPBE and optB86b-vdW gave single points on the coarse mesh, with spin only where r²SCAN has moments and with those structures stretched to each one's own lattice, and take r²SCAN's correction for the mesh. Tantalum has 13 valence electrons.", "definitions": "A solution energy is that of putting one guest atom in the crystal, and is positive where that costs energy. The guest comes from hexagonal close-packed Zn. A removed host atom joins its own pure element (body-centred cubic Ta; N₂ gas), so energies for different sites aren't for one equilibrium. A relaxation volume is by how much the defect would swell the crystal at a fixed shape (which the bulk modulus also assumes), from the cell's pressure. The strain energy is roughly what that swelling would take off the solution energy, and hasn't been taken off.", "known_errors": "These solution energies haven't been checked against measurements. In tests, a final mesh 1.6 times as dense moved 9 solution energies by 0.03 eV on average (0.9% of their size, and 0.06 eV at most). Cells of twice the size moved 15 solution energies by 0.05 eV on average (1.4% of their size, and 0.19 eV at most). VASP in our DFT code's place moved 9 solution energies by 0.01 eV on average (0.3% of their size, and 0.03 eV at most).", "host": {"name": "Ta₅N₆", "structure": "Nb₅N₆ type, with ordered metal vacancies", "space_group": "P6_3/mcm (193)", "r²SCAN lattice constants, Å": [5.186, 5.186, 10.42], "r²SCAN bulk modulus, GPa": 306, "supercell": "176 sites, at least 10.37 Å from their images", "formation energy, eV per atom": {"r²SCAN": -1.3, "PBEsol": -1.31, "RPBE": -0.93, "optB86b-vdW": -1.3}, "r²SCAN mean Bader charges, e": {"Ta": 2.05, "N": -1.71}}, "sites": {"on the Ta site": {"solution energy, eV": {"against pure Ta": {"r²SCAN": 1.13, "PBEsol": 1.73, "RPBE": 1.35, "optB86b-vdW": 1.58}}, "agreement": "r²SCAN, PBEsol, RPBE and optB86b-vdW put it from 1.13 to 1.73 eV, a spread of 53% of r²SCAN's value.", "in r²SCAN": {"guest's nearest atoms' distances, Å": {"N": [2.15, 2.15, 2.15, 2.15, 2.15, 2.15]}, "guest's Bader charge, e": 1.26, "guest's Bader volume, Å³": 8.1, "guest's moment, μB": 0.0, "relaxation volume, Å³": -1.0, "those distances in the perfect crystal, Å": {"N": [2.13, 2.13, 2.13, 2.13, 2.13, 2.13]}, "guest's distance from the site, Å": 0.0, "largest move of a host atom, Å": 0.12, "strain energy of the fixed cell, eV": 0.0, "atoms around the guest (x y z from it, Å)": "N -1.72 0.06 -1.29; N -0.91 1.46 1.29; N -0.80 -1.52 1.29; N 0.91 1.46 -1.29; N 0.81 -1.52 -1.29; N 1.72 0.06 1.29; Ta -2.49 1.44 0.00; Ta 0.00 -2.87 0.00; Ta 2.49 1.43 0.00; Ta -0.83 1.54 -2.60; Ta -1.75 -0.05 2.60; Ta -0.92 -1.49 -2.60; Ta 0.83 1.54 2.60; Ta 1.75 -0.05 -2.60; Ta 0.92 -1.49 2.60", "each Wyckoff site's energy over the lowest, with the quicker settings, eV": [["4d", 0.0], ["6g", 2.12]]}}, "on the N site": {"solution energy, eV": {"against pure N": {"r²SCAN": 3.86, "PBEsol": 3.98, "RPBE": 3.47, "optB86b-vdW": 3.93}}, "agreement": "r²SCAN, PBEsol, RPBE and optB86b-vdW put it from 3.47 to 3.98 eV, a spread of 13% of r²SCAN's value.", "in r²SCAN": {"guest's nearest atoms' distances, Å": {"N": [2.15, 2.16, 2.33, 2.33, 2.64], "Ta": [2.65, 2.66, 2.79, 2.79]}, "guest's Bader charge, e": 0.56, "guest's Bader volume, Å³": 10.5, "guest's moment, μB": 0.0, "relaxation volume, Å³": 3.7, "those distances in the perfect crystal, Å": {"Ta": [2.13, 2.13, 2.18, 2.18, 2.19], "N": [2.68]}, "guest's distance from the site, Å": 1.69, "largest move of a host atom, Å": 0.18, "strain energy of the fixed cell, eV": 0.01, "atoms around the guest (x y z from it, Å)": "N -1.23 1.55 0.85; N -1.23 -1.55 0.85; N 0.56 1.54 -1.65; N 0.56 -1.54 -1.65; N -2.07 0.00 -1.63; Ta 2.25 -1.38 -0.26; Ta 2.26 1.38 -0.27; Ta 0.51 1.51 2.28; Ta 0.51 -1.52 2.28; Ta -2.02 0.00 2.24; Ta -0.30 3.10 -0.39; Ta -0.30 -3.11 -0.39; Ta 1.37 0.00 -3.02; Ta -2.96 -1.54 -0.41; Ta -2.97 1.54 -0.41; N 1.35 2.98 0.90; N 1.35 -2.98 0.90"}}, "added, as an interstitial": {"solution energy, eV": {"r²SCAN": 2.44, "PBEsol": 2.39, "RPBE": 2.79, "optB86b-vdW": 2.37}, "agreement": "r²SCAN, PBEsol, RPBE and optB86b-vdW put it from 2.37 to 2.79 eV, a spread of 17% of r²SCAN's value.", "in r²SCAN": {"form": "The guest lies off the sites, 2.18 Å from the nearest.", "guest's nearest atoms' distances, Å": {"N": [2.15, 2.16, 2.16, 2.16, 2.16, 2.16]}, "guest's Bader charge, e": 1.23, "guest's Bader volume, Å³": 8.0, "guest's moment, μB": 0.0, "relaxation volume, Å³": 5.3, "atoms around the guest (x y z from it, Å)": "N -0.88 -1.52 1.25; N -1.76 -0.01 -1.25; N 0.88 1.52 -1.25; N -0.87 1.53 1.25; N 0.88 -1.53 -1.25; N 1.76 0.01 1.25; Ta 0.01 -3.10 0.00; Ta 0.00 3.10 0.00; Ta -2.69 -1.55 0.00; Ta 2.69 1.55 0.00; Ta -1.68 0.01 2.64; Ta -0.85 1.45 -2.64; Ta 0.85 -1.45 2.64; Ta 1.68 -0.01 -2.64; Ta -0.85 -1.48 -2.64; Ta 0.85 1.48 2.65; Ta -2.73 1.58 0.00; Ta 2.73 -1.57 0.00", "strain energy of the fixed cell, eV": 0.01}}}, "notes_on_the_results": {"doubts": ["In r²SCAN this ideal crystal would gain by forming vacancies at any chemical potentials, so a real one probably differs from it, and nothing is given for an equilibrium."]}, "run_times": ["r²SCAN relaxation of the perfect supercell, in our DFT code (176 atoms): 78 s on 16 vCPUs (AMD EPYC).", "r²SCAN single points at the full cutoff, on the fine mesh with a search for lower electronic states, and on the coarse mesh, in our DFT code (176 atoms): 936 s on 32 vCPUs (Intel Xeon).", "single points in PBEsol, RPBE, optB86b-vdW, in our DFT code (176 atoms): 136 s on 8 vCPUs (AMD EPYC).", "relaxations of a reference crystal or molecule in each functional, in our DFT code, 8 runs (1 to 22 atoms): 5 to 45 s each on 8 vCPUs (AMD EPYC).", "a search for single sites' forms with the learned potential PET-MAD-S 1.6, which only proposes structures, 2 runs (176 atoms): 215 to 234 s each on 4 vCPUs (AMD EPYC).", "r²SCAN relaxations of one site, in our DFT code, 2 runs (176 atoms): 233 to 419 s each on 8 vCPUs (AMD EPYC 9755).", "r²SCAN single points at the full cutoff, on the fine mesh with a search for lower electronic states, and on the coarse mesh, in our DFT code, 5 runs (176 to 177 atoms): 39 to 51 s each on one H100.", "single points in PBEsol, RPBE, optB86b-vdW, in our DFT code, 3 runs (176 to 177 atoms): 11 to 21 s each on one H100.", "a search for forms and paths with the learned potential PET-MAD-S 1.6, which only proposes structures (177 atoms): 8,283 s on 8 vCPUs (AMD EPYC).", "a stretch of the search for the lowest path, which is many r²SCAN relaxations and elastic bands, in our DFT code, 2 runs (177 atoms): 410 to 767 s each on one H100.", "a search for forms and paths with the learned potential PET-OMat-S 1.0, which only proposes structures (177 atoms): 10,196 s on 8 vCPUs (AMD EPYC)."]}